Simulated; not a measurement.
{"subject": "Diffusion of Ge along the Σ3 (111)[1-10] symmetric tilt boundary of Cu (fcc)", "series": ["Solutes and the host's own atoms diffusing along the Σ3 (111)[1-10] symmetric tilt boundary of Cu (fcc), in which the moving element changes", "Diffusion of Ge along grain boundaries of Cu (fcc), in which the boundary changes", "Diffusion of Ge along the Σ3 (111)[1-10] symmetric tilt boundary of metals, in which the host changes"], "method": "Plane-wave PAW r²SCAN, at a cutoff of 450 eV, with no spin–orbit coupling, zero-point energy, tunnelling or entropy. The periodic cell has 144 sites and one defect, 8.8 Å from its images. Its size is fixed, as are the atoms at its second boundary, 12.4 Å away. The perfect crystal's cell has 108 sites, and meshes that are about as dense. A learned potential proposed the defect's forms and the hops between them, some of several atoms at once, within about 4.5 Å of the boundary. An optimiser of ours then relaxed on r²SCAN's forces the forms that might be lowest, and the forms and saddles of the lowest routes, aiming at 0.03 eV/Å, on 6 k-points and with a Gaussian smearing of 0.25 eV. Those runs had no spin. Hops in which atoms pass from site to site in a ring round the cell were left out. Each relaxed hop was traced from end to end, in steps that move no atom by more than about 1 Å, so a short one may have no points but its ends and its top. No frequencies were calculated. Each energy is a single point on 35 k-points, with a search for lower electronic states, extrapolated from a smearing of 0.15 eV. There the program solves a few k-points and interpolates to the rest, and the search's trials take a coarser mesh. The other methods are such single points on r²SCAN's deciding structures, on 35 k-points, scaled to their own volume of Cu: PBEsol (360 eV, lengths × 0.9964) and RPBE (360 eV, lengths × 1.0269). Lengths, charges and moments are r²SCAN's. A route is a chain of hops that carries Ge on without end, at least partly along the named direction, and its migration barrier is its highest point over that defect's lowest form. A guest and its vacancy or extra atom travel together, within about half the cell's width, so routes on which they part are left out. Each activation energy counts from the lowest state in its own cell, so where the boundary binds the mover it can have a higher one than the crystal and still carry more. An activation energy adds the cost of forming that defect from the lowest state of Ge in the same cell, with the host's atoms taken from or given to the perfect crystal.", "known_errors": "In random cases without a gap, a second search, twice as hard and on another potential, changed the easiest direction's value by 0.03 eV on average (2% of the mean value), and by over 0.1 eV in 4 of 32, and the other direction's by 0.02 eV on average (1% of the mean value), and by over 0.1 eV in 3 of 32. In tests, mostly of metals' grain boundaries, a new search in a cell of about twice the area changed the easiest direction's value by 0.15 eV on average (8% of the mean value), and by over 0.1 eV in 7 of 12, and the other direction's by 0.13 eV on average (6% of the mean value), and by over 0.1 eV in 3 of 11. One ordered boundary or interface at 0 K isn't a real one, which is more disordered and has many routes.", "lab_check": "This sort missed its lab check, of activation energies in metals. Differences between guests in one metal were off by 0.41 eV, or 148% of their measured size. Differences between metals' self-diffusion were off by 0.50 eV, or 54% of their measured size. Most guests' measurements are of the triple product, which includes segregation, and were compared with the route's top over the guest in the perfect crystal. The median of three of our higher-energy boundaries stood for a polycrystal. Each was taken in its easiest direction, though a real polycrystal needs the harder ones too.", "clean_boundary": {"method": "r²SCAN", "crystal": "fcc", "sigma": 3, "disorientation_deg": 60.0, "energy_J_m2": 0.024, "excess_volume_A": -0.0, "work_of_separation_J_m2": 3.15, "roomiest_hole_radius_A": 1.79, "roomiest_hole_radius_in_the_bulk_A": 1.79, "repeat_in_coincidence_cells": 1, "found_by": "A search of 3,379 trials on interatomic potentials, ranked by the learned PET-MAD, varied the grains' slide, the boundary's number of atoms and its repeat, at the crystal's composition. r²SCAN relaxed the lowest candidates, and this is the lowest of those that ended soundly, or the simplest that ties with it."}, "in_the_perfect_crystal": [{"defect": "Ge on a site", "searched": {"PET-MAD": {"starts": 5, "forms": 1}, "r²SCAN": {"forms": 1}}, "forms": [{"form": "A", "Ge": {"neighbours_A": {"Cu": [2.55, 2.55, 2.55, 2.55, 2.55, 2.55, 2.55, 2.55, 2.55, 2.55, 2.55, 2.55]}, "next_atom_beyond_those_A": 3.59, "Voronoi_volume_A3": 11.8, "from_the_nearest_Cu_site_A": 0.0, "Bader_charge_e": -0.04}, "over_the_lowest_form_eV": {"r²SCAN": 0.0}}], "lowest_form_over_the_lowest_state_of_Ge_here_eV": {"r²SCAN": 0.0, "PBEsol": 0.0, "RPBE": 0.0}}, {"defect": "Ge in place of Cu, with one Cu vacancy", "searched": {"PET-MAD": {"starts": 20, "forms": 6, "paths": 10}, "r²SCAN": {"forms": 1, "paths": 2, "further_tops_looked_at": 2}}, "forms": [{"form": "A", "Ge": {"neighbours_A": {"Cu": [2.5, 2.5, 2.5, 2.5, 2.54, 2.55, 2.58, 2.58, 2.58, 2.58, 2.6]}, "next_atom_beyond_those_A": 3.52, "Voronoi_volume_A3": 12.6, "from_the_nearest_Cu_site_A": 0.07, "Bader_charge_e": -0.03}, "emptiest_Cu_site_before_it_was_emptied": {"neighbours_A": {"Cu": [2.53, 2.53, 2.53, 2.53, 2.53, 2.53, 2.53, 2.53, 2.53, 2.53, 2.53, 2.53]}, "next_atom_beyond_those_A": 3.58, "Voronoi_volume_A3": 11.4}, "nearest_atom_to_that_site_now_A": 2.46, "Ge_to_that_A": 2.46, "over_the_lowest_form_eV": {"r²SCAN": 0.0}}], "lowest_form_over_the_lowest_state_of_Ge_here_eV": {"r²SCAN": 0.95, "PBEsol": 1.05, "RPBE": 0.84}, "main_hops": [{"hop": 1, "between_forms": ["A", "A"], "atoms_that_move_A": [["Ge", 2.38]], "Ge_at_the_top": {"neighbours_A": {"Cu": [2.33, 2.33, 2.33, 2.33, 2.75, 2.76, 2.76, 2.76]}, "next_atom_beyond_those_A": 3.33, "Voronoi_volume_A3": 14.6, "Bader_charge_e": 0.11}, "top_over_its_two_ends_eV": {"r²SCAN": [0.59, 0.59]}, "top_over_the_lowest_form_eV": {"r²SCAN": 0.59}}, {"hop": 2, "between_forms": ["A", "A"], "atoms_that_move_A": [["Cu", 2.5]], "Cu_at_the_top": {"neighbours_A": {"Cu": [2.32, 2.34, 2.35, 2.71, 2.71, 2.76, 2.76], "Ge": [2.34]}, "next_atom_beyond_those_A": 3.29, "Voronoi_volume_A3": 14.5, "Bader_charge_e": 0.08}, "top_over_its_two_ends_eV": {"r²SCAN": [0.8, 0.8]}, "top_over_the_lowest_form_eV": {"r²SCAN": 0.8}}], "lowest_route_in_any_direction": {"hops_in_a_repeat": 4, "repeat_A": 2.53, "highest_hop": 2, "migration_barrier_eV": {"r²SCAN": 0.8, "PBEsol": 0.82, "RPBE": 0.68}}}, {"defect": "Ge as an interstitial, or on a site beside an interstitial Cu atom", "not_calculated": "The learned potential put this defect's forms, and any routes that it found, over 1 eV above another's."}], "at_the_boundary": [{"defect": "Ge on a site", "searched": {"PET-MAD": {"starts": 15, "forms": 3}, "r²SCAN": {"forms": 3}}, "forms": [{"form": "A", "Ge": {"height_A": 0.0, "neighbours_A": {"Cu": [2.55, 2.55, 2.55, 2.55, 2.55, 2.55, 2.55, 2.55, 2.55, 2.55, 2.56, 2.56]}, "next_atom_beyond_those_A": 3.59, "Voronoi_volume_A3": 11.7, "from_the_nearest_Cu_site_A": 0.02, "Bader_charge_e": -0.04}, "over_the_lowest_form_eV": {"r²SCAN": 0.0}}, {"form": "B", "Ge": {"height_A": 2.06, "neighbours_A": {"Cu": [2.55, 2.55, 2.55, 2.55, 2.55, 2.55, 2.55, 2.55, 2.55, 2.56, 2.56, 2.56]}, "next_atom_beyond_those_A": 3.59, "Voronoi_volume_A3": 11.7, "from_the_nearest_Cu_site_A": 0.02, "Bader_charge_e": -0.04}, "over_the_lowest_form_eV": {"r²SCAN": 0.03}}, {"form": "C", "Ge": {"height_A": 4.12, "neighbours_A": {"Cu": [2.55, 2.55, 2.55, 2.55, 2.55, 2.55, 2.55, 2.55, 2.55, 2.56, 2.56, 2.56]}, "next_atom_beyond_those_A": 3.59, "Voronoi_volume_A3": 11.7, "from_the_nearest_Cu_site_A": 0.01, "Bader_charge_e": -0.04}, "over_the_lowest_form_eV": {"r²SCAN": 0.07}}], "lowest_form_over_the_lowest_state_of_Ge_here_eV": {"r²SCAN": 0.0, "PBEsol": 0.0, "RPBE": 0.0}}, {"defect": "Ge in place of Cu, with one Cu vacancy", "searched": {"PET-MAD": {"starts": 59, "forms": 28, "paths": 96}, "r²SCAN": {"forms": 7, "paths": 5, "further_tops_looked_at": 16}}, "forms": [{"form": "A", "Ge": {"height_A": 0.07, "neighbours_A": {"Cu": [2.5, 2.5, 2.5, 2.5, 2.54, 2.55, 2.57, 2.58, 2.58, 2.6, 2.6]}, "next_atom_beyond_those_A": 3.52, "Voronoi_volume_A3": 12.6, "from_the_nearest_Cu_site_A": 0.08, "Bader_charge_e": -0.04}, "emptiest_Cu_site_before_it_was_emptied": {"height_A": 2.07, "neighbours_A": {"Cu": [2.53, 2.53, 2.53, 2.53, 2.53, 2.53, 2.53, 2.53, 2.53, 2.53, 2.53, 2.53]}, "next_atom_beyond_those_A": 3.57, "Voronoi_volume_A3": 11.4}, "nearest_atom_to_that_site_now_A": 2.45, "Ge_to_that_A": 2.45, "over_the_lowest_form_eV": {"r²SCAN": 0.0}}, {"form": "B", "Ge": {"height_A": 0.0, "neighbours_A": {"Cu": [2.5, 2.5, 2.5, 2.51, 2.54, 2.55, 2.57, 2.58, 2.59, 2.59, 2.59]}, "next_atom_beyond_those_A": 3.53, "Voronoi_volume_A3": 12.6, "from_the_nearest_Cu_site_A": 0.06, "Bader_charge_e": -0.04}, "emptiest_Cu_site_before_it_was_emptied": {"height_A": 0.0, "neighbours_A": {"Cu": [2.53, 2.53, 2.53, 2.53, 2.53, 2.53, 2.53, 2.53, 2.53, 2.53, 2.53, 2.53]}, "next_atom_beyond_those_A": 3.58, "Voronoi_volume_A3": 11.4}, "nearest_atom_to_that_site_now_A": 2.47, "Ge_to_that_A": 2.47, "over_the_lowest_form_eV": {"r²SCAN": 0.0}}, {"form": "C", "Ge": {"height_A": 1.99, "neighbours_A": {"Cu": [2.5, 2.5, 2.5, 2.5, 2.54, 2.55, 2.58, 2.58, 2.58, 2.59, 2.6]}, "next_atom_beyond_those_A": 3.52, "Voronoi_volume_A3": 12.6, "from_the_nearest_Cu_site_A": 0.09, "Bader_charge_e": -0.03}, "emptiest_Cu_site_before_it_was_emptied": {"height_A": 0.0, "neighbours_A": {"Cu": [2.53, 2.53, 2.53, 2.53, 2.53, 2.53, 2.53, 2.53, 2.53, 2.53, 2.53, 2.53]}, "next_atom_beyond_those_A": 3.58, "Voronoi_volume_A3": 11.4}, "nearest_atom_to_that_site_now_A": 2.44, "Ge_to_that_A": 2.44, "over_the_lowest_form_eV": {"r²SCAN": 0.03}}, {"form": "D", "Ge": {"height_A": 2.06, "neighbours_A": {"Cu": [2.5, 2.5, 2.51, 2.51, 2.54, 2.55, 2.58, 2.58, 2.58, 2.59, 2.59]}, "next_atom_beyond_those_A": 3.53, "Voronoi_volume_A3": 12.6, "from_the_nearest_Cu_site_A": 0.05, "Bader_charge_e": -0.03}, "emptiest_Cu_site_before_it_was_emptied": {"height_A": 2.07, "neighbours_A": {"Cu": [2.53, 2.53, 2.53, 2.53, 2.53, 2.53, 2.53, 2.53, 2.53, 2.53, 2.53, 2.53]}, "next_atom_beyond_those_A": 3.57, "Voronoi_volume_A3": 11.4}, "nearest_atom_to_that_site_now_A": 2.48, "Ge_to_that_A": 2.48, "over_the_lowest_form_eV": {"r²SCAN": 0.04}}], "lowest_form_over_the_lowest_state_of_Ge_here_eV": {"r²SCAN": 0.95, "PBEsol": 1.05, "RPBE": 0.83}, "main_hops": [{"hop": 1, "between_forms": ["D", "D"], "atoms_that_move_A": [["Ge", 2.42]], "Ge_at_the_top": {"height_A": 2.05, "neighbours_A": {"Cu": [2.32, 2.32, 2.34, 2.34, 2.73, 2.73, 2.75, 2.75]}, "next_atom_beyond_those_A": 3.34, "Voronoi_volume_A3": 14.5, "Bader_charge_e": 0.11}, "top_over_its_two_ends_eV": {"r²SCAN": [0.61, 0.61]}, "top_over_the_lowest_form_eV": {"r²SCAN": 0.64}}, {"hop": 2, "between_forms": ["B", "A"], "atoms_that_move_A": [["Cu", 2.48]], "Cu_at_the_top": {"height_A": 1.04, "neighbours_A": {"Cu": [2.33, 2.35, 2.36], "Ge": [2.34]}, "next_atom_beyond_those_A": 2.7, "Voronoi_volume_A3": 14.5, "Bader_charge_e": 0.08}, "top_over_its_two_ends_eV": {"r²SCAN": [0.76, 0.77]}, "top_over_the_lowest_form_eV": {"r²SCAN": 0.77}}, {"hop": 3, "between_forms": ["D", "C"], "atoms_that_move_A": [["Cu", 2.51]], "Cu_at_the_top": {"height_A": 1.02, "neighbours_A": {"Cu": [2.33, 2.35, 2.36], "Ge": [2.35]}, "next_atom_beyond_those_A": 2.71, "Voronoi_volume_A3": 14.5, "Bader_charge_e": 0.08}, "top_over_its_two_ends_eV": {"r²SCAN": [0.77, 0.77]}, "top_over_the_lowest_form_eV": {"r²SCAN": 0.81}}], "lowest_route_along_[1-10]": {"hops_in_a_repeat": 8, "repeat_A": {"[1-10]": 1.26, "[11-2]": 2.19}, "highest_hop": 3, "migration_barrier_eV": {"r²SCAN": 0.81, "PBEsol": 0.83, "RPBE": 0.68}}, "lowest_route_along_[11-2]": {"hops_in_a_repeat": 8, "repeat_A": {"[1-10]": 1.26, "[11-2]": 2.19}, "highest_hop": 3, "migration_barrier_eV": {"r²SCAN": 0.81, "PBEsol": 0.83, "RPBE": 0.68}}}, {"defect": "Ge as an interstitial, or on a site beside an interstitial Cu atom", "not_calculated": "The learned potential put this defect's forms, and any routes that it found, over 1 eV above another's."}], "result": {"in the perfect crystal": {"carried_in_r²SCAN_by": "Ge in place of Cu, with one Cu vacancy", "activation_energy_eV": {"r²SCAN": 1.75, "PBEsol": 1.88, "RPBE": 1.52}}, "along [1-10]": {"carried_in_r²SCAN_by": "Ge in place of Cu, with one Cu vacancy", "activation_energy_eV": {"r²SCAN": 1.76, "PBEsol": 1.88, "RPBE": 1.51}}, "along [11-2]": {"carried_in_r²SCAN_by": "Ge in place of Cu, with one Cu vacancy", "activation_energy_eV": {"r²SCAN": 1.76, "PBEsol": 1.88, "RPBE": 1.51}}, "segregation_energy_eV_negative_if_bound": {"r²SCAN": -0.01, "PBEsol": -0.01, "RPBE": 0.0}, "easiest_top_over_the_lowest_state_in_the_perfect_crystal_eV": {"r²SCAN": 1.75, "PBEsol": 1.87, "RPBE": 1.51}, "easiest_direction_less_the_perfect_crystal_eV": {"r²SCAN": 0.01, "PBEsol": 0.01, "RPBE": 0.0}, "with_the_segregation_energy_counted": {"about": "That difference plus the segregation energy is the change in the activation energy of the flux of Ge, while it's dilute and in equilibrium with the perfect crystal. A strongly bound one soon fills its sites, and then gains less.", "easiest_direction_less_the_perfect_crystal_eV": {"r²SCAN": 0.0}}, "log10_rates": {"about": "The common logarithm of (kT/h) exp(−E/kT), per second, with that activation energy as E. The prefactor is assumed, and entropies and correlation are left out, so it may be off by a few powers of ten.", "at_100_C": {"easiest direction": {"r²SCAN": -10.9, "PBEsol": -12.5, "RPBE": -7.5, "spread": 5.0}, "perfect crystal": {"r²SCAN": -10.7, "PBEsol": -12.5, "RPBE": -7.6, "spread": 4.9}}, "at_400_C": {"easiest direction": {"r²SCAN": -0.0, "PBEsol": -0.9, "RPBE": 1.8, "spread": 2.7}, "perfect crystal": {"r²SCAN": 0.0, "PBEsol": -0.9, "RPBE": 1.8, "spread": 2.7}}}}, "structures": {"of": "Ge in place of Cu, with one Cu vacancy, at the boundary, relaxed in r²SCAN", "cell_A": [[7.5851, -4.3793, 0.0], [7.5851, 4.3793, 0.0], [0.0, 0.0, 24.7719]], "boundary_at_z_A": 12.39, "symbols": "Cu Cu Cu Cu Cu Cu Cu Cu Cu Cu Cu Cu Cu Cu Cu Cu Cu Cu Cu Cu Cu Cu Cu Cu Cu Cu Cu Cu Cu Cu Cu Cu Cu Cu Cu Cu Cu Cu Cu Cu Cu Cu Cu Cu Cu Cu Cu Cu Cu Cu Cu Cu Cu Cu Cu Cu Cu Cu Cu Cu Cu Cu Cu Cu Cu Cu Cu Cu Cu Cu Cu Cu Cu Cu Cu Cu Cu Cu Cu Cu Cu Cu Cu Cu Cu Cu Cu Cu Cu Cu Cu Cu Cu Cu Cu Cu Cu Cu Cu Cu Cu Cu Cu Cu Cu Cu Cu Cu Cu Cu Cu Cu Cu Cu Cu Cu Cu Cu Cu Cu Cu Cu Cu Cu Cu Cu Cu Cu Cu Cu Cu Cu Cu Cu Cu Cu Cu Cu Cu Cu Cu Cu Ge", "lowest_form_A": [[1.26, 0.0, 0.0], [3.79, -0.0, 0.0], [5.06, 2.19, 0.0], [5.06, -2.19, 0.0], [6.32, -0.0, 0.0], [7.58, 2.19, 0.0], [7.58, -2.19, 0.0], [8.85, 0.0, 0.0], [10.11, 2.19, 0.0], [10.11, -2.19, 0.0], [11.38, -0.0, 0.0], [13.91, -0.0, 0.0], [1.26, 1.46, 2.07], [2.52, 0.73, 4.14], [1.26, 0.0, 6.2], [1.27, 1.46, 8.27], [2.53, 0.74, 14.45], [1.26, 1.46, 16.51], [1.26, 0.0, 18.58], [2.53, 0.73, 20.64], [1.26, 1.46, 22.7], [3.79, 1.46, 2.07], [5.05, 0.73, 4.14], [3.78, 0.0, 6.2], [3.77, 1.46, 8.28], [5.03, 0.73, 10.31], [3.79, 0.01, 12.36], [5.05, 0.74, 14.45], [3.79, 1.46, 16.51], [3.79, 0.0, 18.58], [5.05, 0.73, 20.64], [3.79, 1.46, 22.7], [5.05, 3.65, 2.07], [6.32, 2.92, 4.13], [5.05, 2.19, 6.2], [5.04, 3.65, 8.25], [6.3, 2.92, 10.3], [5.04, 2.19, 12.38], [6.31, 2.92, 14.45], [5.05, 3.66, 16.51], [5.05, 2.19, 18.58], [6.32, 2.92, 20.64], [5.06, 3.65, 22.7], [5.06, -0.73, 2.07], [6.32, -1.46, 4.13], [5.06, -2.19, 6.19], [5.04, -0.72, 8.26], [6.31, -1.45, 10.31], [5.04, -2.18, 12.38], [6.32, -1.46, 14.45], [5.05, -0.72, 16.51], [5.05, -2.18, 18.58], [6.32, -1.46, 20.64], [5.06, -0.73, 22.7], [6.32, 1.46, 2.07], [7.58, 0.73, 4.13], [6.32, -0.0, 6.19], [6.31, 1.46, 8.25], [7.57, 0.73, 10.31], [6.3, 0.01, 12.38], [7.58, 0.73, 14.45], [6.32, 1.46, 16.51], [6.32, 0.0, 18.58], [7.58, 0.73, 20.64], [6.32, 1.46, 22.7], [7.58, 3.65, 2.07], [8.84, 2.92, 4.13], [7.57, 2.19, 6.19], [7.58, 3.66, 8.25], [8.85, 2.93, 10.3], [7.57, 2.19, 12.38], [8.84, 2.92, 14.45], [7.58, 3.65, 16.52], [7.58, 2.19, 18.58], [8.85, 2.92, 20.64], [7.58, 3.65, 22.7], [7.58, -0.73, 2.07], [8.85, -1.46, 4.13], [7.58, -2.19, 6.19], [7.58, -0.73, 8.25], [8.85, -1.46, 10.3], [7.57, -2.16, 12.37], [8.84, -1.44, 14.46], [7.58, -0.73, 16.52], [7.58, -2.19, 18.58], [8.85, -1.46, 20.64], [7.58, -0.73, 22.7], [8.85, 1.46, 2.07], [10.11, 0.73, 4.13], [8.85, 0.01, 6.19], [8.84, 1.47, 8.25], [10.1, 0.73, 10.31], [8.84, 0.01, 12.38], [10.11, 0.74, 14.45], [8.84, 1.46, 16.51], [8.85, 0.0, 18.58], [10.11, 0.73, 20.64], [8.85, 1.46, 22.7], [10.11, 3.65, 2.07], [11.38, 2.92, 4.13], [10.11, 2.2, 6.19], [10.1, 3.67, 8.27], [11.37, 2.94, 10.3], [10.12, 2.19, 12.37], [11.38, 2.92, 14.46], [10.11, 3.65, 16.51], [10.11, 2.19, 18.58], [11.37, 2.92, 20.64], [10.11, 3.65, 22.7], [10.11, -0.73, 2.07], [11.37, -1.46, 4.14], [10.11, -2.19, 6.2], [10.11, -0.73, 8.26], [11.36, -1.47, 10.31], [10.11, -2.18, 12.36], [11.37, -1.45, 14.45], [10.11, -0.73, 16.51], [10.11, -2.19, 18.58], [11.38, -1.46, 20.64], [10.11, -0.73, 22.7], [11.38, 1.46, 2.07], [12.64, 0.73, 4.13], [11.37, 0.01, 6.19], [11.37, 1.47, 8.25], [12.63, 0.74, 10.31], [11.36, 0.0, 12.38], [12.63, 0.74, 14.45], [11.37, 1.46, 16.52], [11.37, 0.0, 18.58], [12.64, 0.73, 20.64], [11.38, 1.46, 22.7], [13.9, 1.46, 2.07], [15.17, 0.73, 4.13], [13.9, -0.0, 6.19], [13.9, 1.46, 8.25], [15.17, 0.74, 10.3], [13.88, 0.01, 12.38], [15.16, 0.74, 14.45], [13.9, 1.46, 16.51], [13.9, 0.0, 18.58], [15.17, 0.73, 20.64], [13.9, 1.46, 22.7], [1.29, 0.03, 12.32]], "top_of_the_easiest_route_A": [[1.26, 0.0, 0.0], [3.79, 0.0, 0.0], [5.06, 2.19, 0.0], [5.06, -2.19, 0.0], [6.32, 0.0, 0.0], [7.58, 2.19, 0.0], [7.58, -2.19, 0.0], [8.85, 0.0, 0.0], [10.11, 2.19, 0.0], [10.11, -2.19, 0.0], [11.38, 0.0, 0.0], [13.91, 0.0, 0.0], [1.25, 1.46, 2.06], [2.5, 0.72, 4.12], [1.22, -0.02, 6.17], [1.2, 1.45, 8.22], [1.29, 0.02, 12.4], [2.57, 0.75, 14.44], [1.3, 1.49, 16.52], [1.29, 0.02, 18.58], [2.54, 0.74, 20.64], [1.27, 1.47, 22.7], [3.78, 1.45, 2.07], [5.04, 0.72, 4.14], [3.76, -0.01, 6.19], [3.77, 1.44, 8.26], [4.45, 0.37, 11.37], [5.08, 0.76, 14.41], [3.82, 1.49, 16.5], [3.82, 0.02, 18.58], [5.07, 0.74, 20.64], [3.8, 1.47, 22.7], [5.05, 3.64, 2.07], [6.3, 2.91, 4.14], [5.03, 2.18, 6.21], [5.02, 3.63, 8.27], [6.28, 2.89, 10.35], [5.14, 2.33, 12.48], [6.37, 2.97, 14.5], [5.08, 3.68, 16.52], [5.08, 2.21, 18.58], [6.33, 2.93, 20.65], [5.06, 3.66, 22.71], [5.04, -0.73, 2.07], [6.3, -1.46, 4.13], [5.02, -2.2, 6.19], [5.01, -0.74, 8.26], [6.23, -1.39, 10.34], [5.05, -2.08, 12.37], [6.35, -1.44, 14.47], [5.08, -0.7, 16.5], [5.08, -2.17, 18.58], [6.33, -1.44, 20.64], [5.06, -0.72, 22.7], [6.31, 1.46, 2.07], [7.56, 0.72, 4.14], [6.29, -0.01, 6.21], [6.26, 1.44, 8.3], [7.52, 0.73, 10.35], [6.46, 0.03, 12.47], [7.64, 0.77, 14.5], [6.34, 1.48, 16.52], [6.34, 0.02, 18.58], [7.6, 0.74, 20.65], [6.33, 1.47, 22.71], [7.57, 3.64, 2.07], [8.82, 2.91, 4.12], [7.55, 2.17, 6.2], [7.52, 3.62, 8.26], [8.79, 2.88, 10.32], [7.62, 2.23, 12.42], [8.89, 2.96, 14.46], [7.62, 3.68, 16.53], [7.6, 2.21, 18.59], [8.86, 2.93, 20.65], [7.59, 3.66, 22.71], [7.57, -0.73, 2.07], [8.83, -1.47, 4.12], [7.55, -2.2, 6.19], [7.54, -0.74, 8.27], [8.79, -1.44, 10.32], [7.62, -2.16, 12.4], [8.89, -1.43, 14.45], [7.62, -0.71, 16.52], [7.61, -2.17, 18.59], [8.86, -1.45, 20.65], [7.59, -0.72, 22.7], [8.84, 1.45, 2.07], [10.09, 0.72, 4.12], [8.82, -0.02, 6.2], [8.8, 1.43, 8.27], [10.08, 0.68, 10.31], [8.91, 0.02, 12.4], [10.15, 0.78, 14.46], [8.88, 1.49, 16.53], [8.87, 0.02, 18.59], [10.13, 0.75, 20.64], [8.86, 1.47, 22.71], [10.1, 3.64, 2.06], [11.35, 2.91, 4.13], [10.07, 2.16, 6.18], [10.06, 3.61, 8.21], [11.3, 2.81, 10.24], [10.14, 2.24, 12.39], [11.41, 2.97, 14.43], [10.15, 3.68, 16.51], [10.14, 2.21, 18.58], [11.39, 2.94, 20.64], [10.12, 3.66, 22.7], [10.1, -0.74, 2.06], [11.36, -1.47, 4.13], [10.08, -2.21, 6.18], [10.09, -0.76, 8.25], [11.39, -1.52, 10.34], [10.19, -2.2, 12.4], [11.4, -1.42, 14.47], [10.14, -0.7, 16.52], [10.14, -2.17, 18.58], [11.39, -1.44, 20.64], [10.12, -0.72, 22.7], [11.37, 1.46, 2.07], [12.62, 0.72, 4.13], [11.35, -0.02, 6.18], [11.33, 1.42, 8.22], [12.61, 0.72, 10.32], [11.4, 0.05, 12.39], [12.67, 0.78, 14.45], [11.41, 1.49, 16.52], [11.4, 0.02, 18.58], [12.65, 0.74, 20.64], [11.38, 1.47, 22.71], [13.89, 1.46, 2.07], [15.14, 0.72, 4.12], [13.87, -0.0, 6.2], [13.86, 1.47, 8.26], [15.1, 0.75, 10.32], [13.93, 0.08, 12.4], [15.22, 0.76, 14.46], [13.94, 1.48, 16.52], [13.93, 0.02, 18.59], [15.18, 0.74, 20.65], [13.91, 1.47, 22.7], [2.41, 0.71, 10.26]]}, "run_times": ["search for forms and paths on the learned potential PET-MAD, 11 runs (107 to 144 atoms): 2 to 4,764 s each on 8 vCPUs (AMD EPYC, Intel Xeon).", "search for forms and paths on the learned potential PET-MAD, 2 runs (143 to 145 atoms): 259 to 6,181 s each on 16 vCPUs (Intel Xeon).", "force constants on the learned potential PET-MAD, from which DFT's optimiser starts, 10 runs (143 to 144 atoms): 35 to 176 s each on 8 vCPUs (AMD EPYC, Intel Xeon).", "r²SCAN relaxations of forms, paths and saddles in the DFT code, 12 runs (143 to 144 atoms): 11 to 184 s each on one H100.", "r²SCAN single point, with a search for lower electronic states, in the DFT code, 11 runs (107 to 144 atoms): 33 to 58 s each on one H100.", "PBEsol stresses of the perfect crystal, for its lattice, in the DFT code (1 atoms): 4 s on 16 vCPUs (AMD EPYC).", "PBEsol single point, with a search for lower electronic states, in the DFT code, 6 runs (143 to 144 atoms): 24 to 33 s each on one H100.", "RPBE stresses of the perfect crystal, for its lattice, in the DFT code (1 atoms): 5 s on 16 vCPUs (AMD EPYC).", "RPBE single point, with a search for lower electronic states, in the DFT code, 6 runs (143 to 144 atoms): 24 to 35 s each on one H100.", "r²SCAN single point, with a search for lower electronic states, in the DFT code, 2 runs (108 to 144 atoms): 371 to 880 s each on 16 vCPUs (AMD EPYC).", "PBEsol single point, with a search for lower electronic states, in the DFT code (144 atoms): 567 s on 16 vCPUs (AMD EPYC).", "RPBE single point, with a search for lower electronic states, in the DFT code (144 atoms): 441 s on 16 vCPUs (AMD EPYC).", "r²SCAN relaxations of forms, paths and saddles in the DFT code, 4 runs (107 to 108 atoms): 124 to 272 s each on 8 vCPUs (AMD EPYC).", "r²SCAN single point, with a search for lower electronic states, in the DFT code, 3 runs (107 to 108 atoms): 30 to 36 s each on one H200.", "PBEsol single point, with a search for lower electronic states, in the DFT code, 4 runs (107 to 108 atoms): 311 to 352 s each on 8 vCPUs (AMD EPYC).", "RPBE single point, with a search for lower electronic states, in the DFT code, 4 runs (107 to 108 atoms): 339 to 381 s each on 8 vCPUs (AMD EPYC)."]}